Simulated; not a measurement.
{"title": "Ordered monolayers of R–SH (R = 11-hydroxyundecyl) on bare Au(111)", "method": "Plane-wave PAW DFT in VASP 6.6.1, at 0 K with no vibrations. rev-vdW-DF2 relaxed the structures, and r²SCAN+rVV10, optB88-vdW and BEEF-vdW are single points on those. The three vdW-DFs use VASP's recommended PAW datasets at 500 eV, and r²SCAN+rVV10 harder ones at 600 eV. The single points have real-space projectors, a dipole correction and on a metal a finer mesh of k-points than the relaxations. Smearing is Gaussian, of 0.15 eV on a metal and otherwise 0.03, and energies are extrapolated to none. At each density, rigid molecules with extended chains were packed from random starts, the learned potential PET-MAD-S with D3 relaxed and varied the best of those, and DFT relaxed the lowest few. The free molecule is the lowest of up to four conformers, with its chain extended.", "known_errors": "This kind of calculation missed our marks against measured monolayers, each of which was compared at its measured density, or else at the one with the lowest energy per molecule. For 33 layers the change of work function was off by 0.5 to 0.6 eV (69 to 87%, by the functional), mostly too negative, which is about as poor as guessing one value. Only 8 of those were measured from a clean face, and there rev-vdW-DF2 was off by 0.4 eV (56%). The tilts of 22 were off by 23° (109%), mostly too large. The thicknesses of 13 were off by 18%, and the densities of 18 by 19%, both mostly too small. The energies are unchecked. A second, harder search of 55 random layers found a packing over 0.1 eV lower for 3 of them, by up to 0.3 eV (16%). It moved their changes of work function, which depend strongly on the packing, by about 0.14 eV (12%) on average, and by up to 1.6 eV. Finer k-points moved 16 layers' energies by at most 0.02 eV (0.3% on average). The layer is a perfect crystal with at most three molecules in its cell, on a flat face. So small a cell can space the heads unevenly, which overstates a layer's crowding. A real layer has disordered chains, domains and pinholes, and may rebuild the face, as thiolates do on Cu, Ag and Au by binding adatoms. The search started from the stated form of the head, with acidic protons free to move, so another form may be lower. No barrier to forming the layer, or to its falling apart, was calculated. The energies leave out the entropy that a gas loses on binding, and any solvent, so they don't by themselves say which density forms. ", "face": {"name": "bare Au(111)", "made": "The slab was cut from the bulk crystal, with 4 atomic layers. The lowest 2 are held at the bulk's places. It keeps the lattice constants of r²SCAN+rVV10, and was relaxed again in each layer's own cell.", "caveat": "The slab lacks the real face's herringbone reconstruction."}, "molecule": {"formula": "C₁₁H₂₄OS", "smiles": "SCCCCCCCCCCCO", "R": "11-hydroxyundecyl"}, "equation": "R–SH → RS* + ½ H₂", "notation": "* marks what is on the face, and a negative energy is downhill from the clean face and the gas. A tilt is from the face's normal, and the thickness runs from the clean face's highest atom to each molecule's highest, both other than H, and is averaged over the cell's molecules. The change of work function is that of the vacuum level over the face, against that under the slab.", "layers": [{"molecules_per_nm²": 5.49, "area_per_molecule_Å²": 18.2, "molecules_in_the_cell": 2, "k_points": "6×9", "energy_of_the_equation_per_molecule_eV": {"rev-vdW-DF2": -1.42, "r²SCAN+rVV10": -1.51, "optB88-vdW": -1.77, "BEEF-vdW": -0.61}, "energy_per_area_in_rev-vdW-DF2_eV_per_nm²": -7.8, "change_of_work_function_eV": {"rev-vdW-DF2": -0.9, "r²SCAN+rVV10": -0.82, "optB88-vdW": -0.84, "BEEF-vdW": -0.64}, "work_function_of_the_clean_slab_eV": {"rev-vdW-DF2": 5.47, "r²SCAN+rVV10": 5.28, "optB88-vdW": 5.49, "BEEF-vdW": 5.37}, "tilt_of_each_tail_degrees": [22, 23], "thickness_Å": 15.9, "gauche_bonds_within_the_cell's_tails": 0, "each_molecule's_bonds_to_the_face_Å": ["S–Au 2.49, S–Au 2.51", "S–Au 2.48, S–Au 2.50"], "packings_relaxed_with_the_potential": 80, "DFT's_other_packings_above_it_eV_per_molecule": [0.01, 0.03]}, {"molecules_per_nm²": 4.58, "area_per_molecule_Å²": 21.8, "molecules_in_the_cell": 1, "k_points": "9×9", "energy_of_the_equation_per_molecule_eV": {"rev-vdW-DF2": -1.51, "r²SCAN+rVV10": -1.59, "optB88-vdW": -1.87, "BEEF-vdW": -0.77}, "energy_per_area_in_rev-vdW-DF2_eV_per_nm²": -6.9, "change_of_work_function_eV": {"rev-vdW-DF2": -1.95, "r²SCAN+rVV10": -1.86, "optB88-vdW": -1.9, "BEEF-vdW": -1.7}, "work_function_of_the_clean_slab_eV": {"rev-vdW-DF2": 5.44, "r²SCAN+rVV10": 5.25, "optB88-vdW": 5.46, "BEEF-vdW": 5.34}, "tilt_of_each_tail_degrees": [39], "thickness_Å": 13.4, "gauche_bonds_within_the_cell's_tails": 0, "each_molecule's_bonds_to_the_face_Å": ["S–Au 2.48, S–Au 2.49"], "packings_relaxed_with_the_potential": 53, "DFT's_other_packings_above_it_eV_per_molecule": [0.03, 0.04]}, {"molecules_per_nm²": 3.92, "area_per_molecule_Å²": 25.5, "molecules_in_the_cell": 2, "k_points": "4×9", "energy_of_the_equation_per_molecule_eV": {"rev-vdW-DF2": -1.47, "r²SCAN+rVV10": -1.57, "optB88-vdW": -1.81, "BEEF-vdW": -0.77}, "energy_per_area_in_rev-vdW-DF2_eV_per_nm²": -5.8, "change_of_work_function_eV": {"rev-vdW-DF2": -1.19, "r²SCAN+rVV10": -1.1, "optB88-vdW": -1.16, "BEEF-vdW": -0.97}, "work_function_of_the_clean_slab_eV": {"rev-vdW-DF2": 5.49, "r²SCAN+rVV10": 5.3, "optB88-vdW": 5.51, "BEEF-vdW": 5.39}, "tilt_of_each_tail_degrees": [48, 48], "thickness_Å": 12.4, "gauche_bonds_within_the_cell's_tails": 0, "each_molecule's_bonds_to_the_face_Å": ["S–Au 2.48, S–Au 2.50", "S–Au 2.45, S–Au 2.50"], "packings_relaxed_with_the_potential": 80, "DFT's_other_packings_above_it_eV_per_molecule": [0.05, 0.13]}], "between_the_densities": {"molecules_per_nm²_with_the_lowest_energy_per_molecule": {"rev-vdW-DF2": 4.58, "r²SCAN+rVV10": 4.58, "optB88-vdW": 4.58, "BEEF-vdW": 4.58}, "one_density_is_within_0.05_eV_of_the_lowest_in_every_method": true, "energy_of_each_added_molecule_eV": {"from 3.92 to 4.58 per nm²": {"rev-vdW-DF2": -1.8, "r²SCAN+rVV10": -1.7, "optB88-vdW": -2.3, "BEEF-vdW": -0.8}, "from 4.58 to 5.49 per nm²": {"rev-vdW-DF2": -1.0, "r²SCAN+rVV10": -1.1, "optB88-vdW": -1.3, "BEEF-vdW": 0.2}}, "note": "An added molecule's energy is a small difference between two layers, which magnifies their errors several times."}, "structure_of_one_layer": {"molecules_per_nm²": 4.58, "cell_Å": [[-0.0, 5.022, 0.0], [-4.349, -2.511, 0.0], [0.0, 0.0, 42.0]], "atoms_Å": ["Au -2.90 1.67 1.00 held", "Au -1.45 0.84 3.37 held", "Au -0.04 0.02 5.73", "Au -2.91 1.67 7.98", "Au -1.45 -0.84 1.00 held", "Au 0.00 3.35 3.37 held", "Au -2.92 -0.04 5.77", "Au -1.49 -0.89 8.30", "Au 0.00 1.67 1.00 held", "Au -2.90 -1.67 3.37 held", "Au -1.42 2.56 5.78", "Au 0.02 1.72 8.26", "S 3.81 2.83 10.24", "C 2.53 3.76 11.18", "C 1.60 2.84 11.95", "C 2.22 2.15 13.16", "C 1.24 1.22 13.87", "C 1.80 0.60 15.15", "C 0.82 -0.36 15.82", "C 1.34 -0.94 17.14", "C 0.36 -1.90 17.80", "C 0.87 -2.46 19.13", "C -0.11 -3.44 19.78", "C 0.41 -4.01 21.08", "O -0.58 -4.93 21.60", "H 3.10 4.43 11.86", "H 1.98 4.40 10.48", "H 1.19 2.09 11.25", "H 0.74 3.45 12.28", "H 3.12 1.58 12.85", "H 2.59 2.92 13.87", "H 0.32 1.79 14.11", "H 0.93 0.43 13.17", "H 2.07 1.41 15.86", "H 2.74 0.06 14.92", "H 0.57 -1.18 15.13", "H -0.14 0.17 16.01", "H 1.57 -0.11 17.84", "H 2.30 -1.46 16.95", "H -0.61 -1.38 17.97", "H 0.14 -2.73 17.11", "H 1.07 -1.63 19.83", "H 1.84 -2.96 18.97", "H -0.33 -4.27 19.09", "H -1.07 -2.93 19.97", "H 0.61 -3.20 21.81", "H 1.37 -4.54 20.91", "H -0.18 -5.42 22.34"]}, "run_times": ["rev-vdW-DF2 relaxation of a molecule in VASP, with the learned potential PET-MAD-S choosing the steps, 4 runs (37 atoms): 345 to 493 s each on 32 vCPUs (AMD EPYC, Intel Xeon).", "single points of a molecule in VASP, in rev-vdW-DF2, optB88-vdW, BEEF-vdW (37 atoms): 361 s on 32 vCPUs (AMD EPYC).", "single points of a molecule in VASP, in r²SCAN+rVV10 (37 atoms): 386 s on 32 vCPUs (Intel Xeon).", "rev-vdW-DF2 relaxation of a molecule in VASP, with the learned potential PET-MAD-S choosing the steps (2 atoms): 160 s on 8 vCPUs (AMD EPYC).", "single points of a molecule in VASP, in rev-vdW-DF2, optB88-vdW, BEEF-vdW (2 atoms): 206 s on 8 vCPUs (AMD EPYC).", "single points of a molecule in VASP, in r²SCAN+rVV10 (2 atoms): 183 s on 8 vCPUs (AMD EPYC).", "search over packings with the learned potential PET-MAD-S and D3, 2 runs (92 to 100 atoms): 316 to 380 s each on 32 vCPUs (Intel Xeon).", "rev-vdW-DF2 relaxation in VASP, with the learned potential PET-MAD-S choosing the steps, 7 runs (92 to 100 atoms): 1,721 to 5,271 s each on 32 vCPUs (AMD EPYC, Intel Xeon).", "rev-vdW-DF2 relaxation in VASP, with the learned potential PET-MAD-S choosing the steps, 9 runs (12 to 48 atoms): 477 to 1,848 s each on 16 vCPUs (AMD EPYC, Intel Xeon).", "single points in VASP, in rev-vdW-DF2, optB88-vdW, BEEF-vdW, 2 runs (92 to 100 atoms): 1,599 to 2,051 s each on 32 vCPUs (Intel Xeon).", "single points in VASP, in r²SCAN+rVV10, 6 runs (12 to 100 atoms): 1,456 to 5,306 s each on 32 vCPUs (AMD EPYC, Intel Xeon).", "single points in VASP, in rev-vdW-DF2, with spin, 2 runs (92 to 100 atoms): 627 to 821 s each on 32 vCPUs (AMD EPYC, Intel Xeon).", "single points in VASP, in rev-vdW-DF2, optB88-vdW, BEEF-vdW, 4 runs (12 to 48 atoms): 998 to 2,439 s each on 16 vCPUs (AMD EPYC, Intel Xeon).", "search over packings with the learned potential PET-MAD-S and D3 (48 atoms): 207 s on 16 vCPUs (AMD EPYC).", "single points in VASP, in rev-vdW-DF2, with spin (48 atoms): 627 s on 16 vCPUs (Intel Xeon)."]}